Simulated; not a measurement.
{"series": "Adsorption of compounds of Hf on bare monoclinic ZrO₂(-111), beyond DFT", "what_changes": "the ligands", "about": "These values are gathered from the members' own records, and the series may have further members that aren't given here. A pair of members is compared in the methods that have both. The methods disagree on it if two put it in opposite orders, each by more than any stated margin, and it's otherwise too close to tell if one is within that margin. Signs are counted likewise. A percentage is null where the mean size is within the margin. Agreement between methods doesn't show that they're right.", "quantities": [{"quantity": "adsorption energy, in eV", "methods_and_checks": ["Plane-wave PAW DFT, with one adsorbate in a periodic slab's cell. A learned potential proposed the poses, r²SCAN+rVV10 relaxed the best, and the other functionals took its lowest structure, which they relaxed again on metals and left as it was elsewhere, so another form may be lower in them. Each value is for the lowest structure found in which the adsorbate stays whole, counted from the clean slab and the free adsorbate, and is negative for binding. A member that reacted in every start, or in effect in its lowest structure, is missing. Reactions weren't searched for and no barrier was calculated, so a member with no remark on a lower product may be only metastable too. Members can also differ in their cell, as each one's coverage shows, and unlike surfaces in their slab's thickness and in how fully they're ended. The methods beyond DFT are single points on r²SCAN+rVV10's structures. The RPA takes the whole slab and PBEsol's orbitals, and rSE adds renormalised single excitations. A CCSD(T)-corrected value is RPA+rSE's on the slab, or failing that r²SCAN+rVV10's, plus CCSD(T)'s difference from it on a capped cluster."], "members": [{"member": "HfCl4", "note": "0.8 per nm²; Hf bonded to the surface's O at 1.99 Å, with 1 Hf–Cl bond much stretched; in r²SCAN+rVV10 its class is unchecked against measurements; its own record has a doubt; in RPA+rSE its class is unchecked against measurements", "RPA+rSE": -3.52, "RPA": -3.2, "r²SCAN+rVV10": -3.42, "rev-vdW-DF2": -2.88, "RPBE-D3": -2.45, "HSE06-D3": -3.71, "ωB97M-V": -3.7}, {"member": "Hf(NMe2)4", "note": "0.8 per nm²; Hf bonded to the surface's O at 2.17 Å; in r²SCAN+rVV10 its class is unchecked against measurements; in RPA+rSE its class is unchecked against measurements", "RPA+rSE": -3.91, "RPA": -3.42, "r²SCAN+rVV10": -3.73, "rev-vdW-DF2": -3.08, "RPBE-D3": -2.98, "HSE06-D3": -3.98, "ωB97M-V": -4.11}], "agreement": {"margin": 0.05, "all methods": {"on_each_member's_sign": {"agree": 2, "disagree": 0}, "on_each_pair's_order": {"agree": 1, "disagree": 0}}, "RPA against RPA+rSE": {"on_each_member's_sign": {"agree": 2, "disagree": 0}, "on_each_pair's_order": {"agree": 1, "disagree": 0}, "mean_difference": 0.405, "mean_absolute_difference_as_percent_of_the_mean_size": 10.9, "mean_absolute_difference_in_changes_between_members_as_percent_of_their_mean_size": 43.6}, "r²SCAN+rVV10 against RPA+rSE": {"on_each_member's_sign": {"agree": 2, "disagree": 0}, "on_each_pair's_order": {"agree": 1, "disagree": 0}, "mean_difference": 0.14, "mean_absolute_difference_as_percent_of_the_mean_size": 3.8, "mean_absolute_difference_in_changes_between_members_as_percent_of_their_mean_size": 20.5}, "rev-vdW-DF2 against RPA+rSE": {"on_each_member's_sign": {"agree": 2, "disagree": 0}, "on_each_pair's_order": {"agree": 1, "disagree": 0}, "mean_difference": 0.735, "mean_absolute_difference_as_percent_of_the_mean_size": 19.8, "mean_absolute_difference_in_changes_between_members_as_percent_of_their_mean_size": 48.7}, "RPBE-D3 against RPA+rSE": {"on_each_member's_sign": {"agree": 2, "disagree": 0}, "on_each_pair's_order": {"agree": 1, "disagree": 0}, "mean_difference": 1.0, "mean_absolute_difference_as_percent_of_the_mean_size": 26.9, "mean_absolute_difference_in_changes_between_members_as_percent_of_their_mean_size": 35.9}, "HSE06-D3 against RPA+rSE": {"on_each_member's_sign": {"agree": 2, "disagree": 0}, "on_each_pair's_order": {"agree": 1, "disagree": 0}, "mean_difference": -0.13, "mean_absolute_difference_as_percent_of_the_mean_size": 3.5, "mean_absolute_difference_in_changes_between_members_as_percent_of_their_mean_size": 30.8}, "ωB97M-V against RPA+rSE": {"on_each_member's_sign": {"agree": 2, "disagree": 0}, "on_each_pair's_order": {"agree": 1, "disagree": 0}, "mean_difference": -0.19, "mean_absolute_difference_as_percent_of_the_mean_size": 5.1, "mean_absolute_difference_in_changes_between_members_as_percent_of_their_mean_size": 5.1}}}]}